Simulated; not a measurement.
{"formula": "K2Ti(OH)6", "space_group": "R-3", "property": "orbital make-up of the electronic states", "method": {"name": "r²SCAN+rVV10, with Löwdin's projections of the states", "program": "our DFT code", "known_error": "In our tests on 61 crystals, our DFT code and VASP agreed within 0.05 eV on a centre and 1 point on a share nine times in ten, but another choice of orbitals often changes a share by 10 to 60% of itself, and typically moves a centre by 0.1 eV, or by 0.3 for an early metal's d and 0.7 for a metal's p."}, "notes": ["Our DFT code projects the states on free atoms' orbitals, made orthogonal by Löwdin's method, and our own script averages over energy, so counts and shares are approximate.", "A shell's centre is the mean energy of the middle 80% of its filled states, over all its element's atoms, and its marks are the means around their 10% and 90% points. Its count includes its share of the bonds, so a formally empty shell has one too.", "What a shell has below the lowest energy that is counted, as in the 2s bands of N, O and F, is left out, so its count can be short.", "Energies are from the valence-band top, and states are counted down to −12 eV, or −17 for K 3p. A shell may have gaps between its marks, so its centre is a mean and needn't be a level. Weight in a distant band can pull a mark far out, and the centre too.", "The shares of the highest filled and the lowest empty state are means over any states that are degenerate with them. Those within 0.3 eV can differ, since a flatter band nearby can outweigh that state.", "The rest of the states lies in shells that aren't named, such as most elements' outer s, or in no orbital, as between the atoms. Most metals' empty p shells aren't projected on, so their neighbours' counts and shares take in part of that weight.", "The remaining notes are on the crystal's structure and ground state.", "In a wide-gap oxide of Ti, V, Nb, Ta, Mo or W, the gap in r²SCAN+rVV10 is typically 0 to 15% below the measured edge of absorption, by our tests."], "structure": {"cell": {"a": 6.386, "c": 14.092}, "sites": [["K", "6c", 0, 0, 0.3477], ["Ti", "3a", 0, 0, 0], ["O", "18f", -0.0217, 0.2423, 0.0801], ["H", "18f", -0.0034, 0.7679, 0.8529]], "relaxed_in": "r²SCAN+rVV10", "starting_structure": "a guess, made by putting other elements into a known structure and scaling its cell"}, "values": {"filled_shells": {"K 3p": {"electrons_per_atom": 6.0, "centre_eV": -10.98, "lower_mark_eV": -11.1, "upper_mark_eV": -10.8}, "Ti 3d": {"electrons_per_atom": 1.9, "centre_eV": -3.03, "lower_mark_eV": -5.4, "upper_mark_eV": -1.3}, "O 2p": {"electrons_per_atom": 5.1, "centre_eV": -2.27, "lower_mark_eV": -5.3, "upper_mark_eV": -0.4}, "H 1s": {"electrons_per_atom": 0.3, "centre_eV": -5.1, "lower_mark_eV": -5.9, "upper_mark_eV": -4.0}}, "shares_within_0.3_eV_of_the_valence_band_top_percent": {"O 2p": 98, "Ti 3d": 1, "the rest": 2}, "shares_within_0.3_eV_of_the_conduction_band_bottom_percent": {"Ti 3d": 86, "O 2p": 7, "H 1s": 4, "the rest": 3}, "shares_of_the_highest_filled_state_percent": {"O 2p": 97, "Ti 3d": 1, "H 1s": 1, "the rest": 2}, "shares_of_the_lowest_empty_state_percent": {"Ti 3d": 86, "O 2p": 6, "H 1s": 5, "the rest": 3}}, "ground_state": {"method": "r²SCAN+rVV10", "program": "our DFT code", "energy_above_hull_meV_per_atom": 61, "magnetic_order": "none"}, "notes_on_the_results": {"notes": ["The highest energy at which K 3p holds most of the states is −10.82 eV, and the next band begins 4.55 eV above that."]}, "run_times": {"this_property": ["Our DFT code, r²SCAN+rVV10 single point with density of states (15 atoms, 5×5×5 k-mesh, 11×11×11 k-mesh for the density of states): 23 s on 16 vCPUs (Intel Xeon)."]}}